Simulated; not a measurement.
{"series": "Ar in conducting borides, oxides and phosphides, at vacancies", "what_changes": "the host", "about": "These values are gathered from the members' own records, and the series may have further members that aren't given here. A pair of members is compared in the methods that have both. The methods disagree on it if two put it in opposite orders, each by more than any stated margin, and it's otherwise too close to tell if one is within that margin. Signs are counted likewise. A percentage is null where the mean size is within the margin. Agreement between methods doesn't show that they're right.", "quantities": [{"quantity": "the static solution energy from the guest's element, with the removed atom going to its own pure element, in eV", "methods_and_checks": ["The guest's element is taken as Ar gas. Calculated in VASP, in an ideal crystal, at r²SCAN's structures, which began from learned potentials' searches. The other methods are single points. We found no sound measurement for this sort of guest and host, so these values are unchecked."], "members": [{"member": "RuO₂ (O site)", "note": "Its own record lists a doubt.", "r²SCAN": 7.01, "r²SCAN+rVV10": 7.01, "PBEsol": 7.04, "RPBE": 6.92}, {"member": "RuO₂ (Ru site)", "note": "Its own record lists a doubt.", "r²SCAN": 7.44, "r²SCAN+rVV10": 7.4, "PBEsol": 6.45, "RPBE": 6.44}, {"member": "IrO₂ (Ir site)", "r²SCAN": 8.58, "r²SCAN+rVV10": 8.49, "PBEsol": 7.49, "RPBE": 7.5}, {"member": "IrO₂ (O site)", "r²SCAN": 8.45, "r²SCAN+rVV10": 8.44, "PBEsol": 8.5, "RPBE": 8.4}], "agreement": {"margin": 0.03, "all methods": {"on_each_member's_sign": {"agree": 4, "disagree": 0}, "on_each_pair's_order": {"agree": 4, "disagree": 2}}, "r²SCAN+rVV10 against r²SCAN": {"on_each_member's_sign": {"agree": 4, "disagree": 0}, "on_each_pair's_order": {"agree": 6, "disagree": 0}, "mean_difference": -0.035, "mean_absolute_difference_as_percent_of_the_mean_size": 0.4, "mean_absolute_difference_in_changes_between_members_as_percent_of_their_mean_size": 5.2}, "PBEsol against r²SCAN": {"on_each_member's_sign": {"agree": 4, "disagree": 0}, "on_each_pair's_order": {"agree": 4, "disagree": 2}, "mean_difference": -0.5, "mean_absolute_difference_as_percent_of_the_mean_size": 6.9, "mean_absolute_difference_in_changes_between_members_as_percent_of_their_mean_size": 77.6}, "RPBE against r²SCAN": {"on_each_member's_sign": {"agree": 4, "disagree": 0}, "on_each_pair's_order": {"agree": 4, "disagree": 2}, "mean_difference": -0.555, "mean_absolute_difference_as_percent_of_the_mean_size": 7.1, "mean_absolute_difference_in_changes_between_members_as_percent_of_their_mean_size": 69.9}}}, {"quantity": "the static binding energy of an interstitial guest to the vacancy, positive where they attract, in eV", "methods_and_checks": ["Calculated in VASP, in an ideal crystal, at r²SCAN's structures, which began from learned potentials' searches. The other methods are single points. We found no sound measurement for this sort of guest and host, so these values are unchecked."], "members": [{"member": "RuO₂ (O site)", "note": "Its own record lists a doubt.", "r²SCAN": 5.64, "r²SCAN+rVV10": 5.74, "PBEsol": 5.08, "RPBE": 4.65}, {"member": "RuO₂ (Ru site)", "note": "Its own record lists a doubt.", "r²SCAN": 5.03, "r²SCAN+rVV10": 5.17, "PBEsol": 4.82, "RPBE": 4.28}, {"member": "IrO₂ (Ir site)", "r²SCAN": 4.51, "r²SCAN+rVV10": 4.42, "PBEsol": 4.21, "RPBE": 4.17}, {"member": "IrO₂ (O site)", "r²SCAN": 4.35, "r²SCAN+rVV10": 4.19, "PBEsol": 3.65, "RPBE": 3.88}], "agreement": {"margin": 0.03, "all methods": {"on_each_member's_sign": {"agree": 4, "disagree": 0}, "on_each_pair's_order": {"agree": 6, "disagree": 0}}, "r²SCAN+rVV10 against r²SCAN": {"on_each_member's_sign": {"agree": 4, "disagree": 0}, "on_each_pair's_order": {"agree": 6, "disagree": 0}, "mean_difference": -0.0025, "mean_absolute_difference_as_percent_of_the_mean_size": 2.5, "mean_absolute_difference_in_changes_between_members_as_percent_of_their_mean_size": 24.8}, "PBEsol against r²SCAN": {"on_each_member's_sign": {"agree": 4, "disagree": 0}, "on_each_pair's_order": {"agree": 6, "disagree": 0}, "mean_difference": -0.442, "mean_absolute_difference_as_percent_of_the_mean_size": 9.1, "mean_absolute_difference_in_changes_between_members_as_percent_of_their_mean_size": 39.4}, "RPBE against r²SCAN": {"on_each_member's_sign": {"agree": 4, "disagree": 0}, "on_each_pair's_order": {"agree": 6, "disagree": 0}, "mean_difference": -0.637, "mean_absolute_difference_as_percent_of_the_mean_size": 13.1, "mean_absolute_difference_in_changes_between_members_as_percent_of_their_mean_size": 50.8}}}]}